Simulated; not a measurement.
{"property": "local vibrational modes of a defect", "host": "θ-Al₂O₃", "formula": "Al2O3", "defect": "Si on a site of Al paired with a vacancy of O", "symbol": "Si_Al–v_O", "charge": "+1", "space_group_of_the_host": "C2/m", "series": ["Local modes of Si on a site of Al paired with another defect, in θ-Al₂O₃", "Local modes of Si_Al–v_O in θ-Al₂O₃, by charge", "Local modes of Si_Al–v_O(+1) across hosts"], "method": "Every value is calculated by DFT, and not measured, in the plane-wave PAW program VASP 6.6.1, and is in the meta-GGA r²SCAN unless it's under another method's name. The cell has 100 sites, on the lattice of r²SCAN in our DFT code, with one mean-value k-point, a cutoff of 500 eV and the PAW files Al, O_GW_new and Si. Its charge has a uniform background, and its forces no correction for that. Each run began with a rough one in PBEsol, from neutral atoms, whose mismatch in charge can set off a BRMIX warning there. The form and spin that it starts from were the lowest at this charge in HSE06, in a search of many sites, shapes and spins in our DFT code, on an earlier build, in which this charge is stable for some Fermi levels. That leaves out states whose carrier spreads into the host's bands. Such a search misses a lower form in about 4% of cases. r²SCAN relaxed that start, and moved the light atom (Si#1) by ±0.02 Å along three axes. The other force constants began as the perfect supercell's in r²SCAN, with guessed springs for new bonds. Those that a local mode needs were then calculated, by further moves along it, until at least 95% of it lay along calculated moves. That analysis is by our own code. To compare methods, the screened hybrid HSE06 and the GGAs PBEsol and RPBE were each set to relax the defect in that cell, and to move one light atom there along its stiffest axis. All keep that one lattice. Each method's own would change its values. There is no dispersion term, spin–orbit coupling, temperature or zero-point expansion of the lattice.", "lab_check": "For modes of heavier atoms, r²SCAN passed a check against 45 measured lines in semiconductors, with none in an oxide. It found no mode for one. Its harmonic values of the rest were 2.0% off on average and 9% at worst, and its changes between defects in one host were 8% off, with the right sign in 269 of the 270 that were over 3%. HSE06 was about 2% off, and PBEsol and RPBE 3 to 4% too low. Over both H and heavier atoms, 45 isotope shifts were 4.6% off. Most of the measured lines were read in abstracts, reviews and tables, and no mode in a gap of the host's bands was among them.", "known_error": "In 95 defects in oxides, nitrides and other crystals with wide gaps, a cell of about twice this size changed local modes by 0.5% on average and 2.6% at most, but for one that relaxed otherwise. A 2×2×2 k-mesh changed those of about 120 defects by 0.2% on average and 3% at most. Harder PAW files at 950 eV changed 115 defects' modes by 0.5% on average and 7% at most. Moving every atom changed three defects' by at most 0.2%. A mode near a band's edge can count as local in one cell and not in another, and one can be missed if it's weakly localised, above all in a gap, or if it lies mostly on a displaced neighbour. Under 1,000 cm⁻¹ HSE06's values, which come from its forces, are now and then rough. ", "definitions": "A local mode here lies outside the perfect crystal's phonon bands (over 1% above their top, or in a gap and 2.5% clear of them), and has at least 30% of its kinetic energy on the light atoms and their neighbours. The defect's other atoms may have modes of their own, which are given apart, and only where they were calculated and lie over 2% above the bands. The point group is that of the atoms within about 3 Å of the defect, to 0.05 Å. Modes that it makes degenerate are given as one, at their mean, since the cell's shape and its k-points can split them, and can lower the point group too. Wavenumbers are harmonic unless they're called anharmonic, and are for each element's commonest isotope. Whether a mode shows in infrared absorption or Raman scattering isn't calculated. A light atom's force constants and own wavenumbers are with every other atom held, along its three principal axes, and aren't lines of a spectrum. Its quartiles are those of the wavenumbers among which its kinetic energy along that axis is shared once all atoms move. Inside the host's bands these are rough, since they rest mostly on the perfect crystal's force constants, and are no sharp lines. A small v is a vacancy.", "structure_in_r²SCAN": {"shape": "One Si lies on a 4-fold site of Al, with 3 O at 1.68 to 1.72 Å. A 3-fold site of O is empty, 1.61 Å from the Si.", "point_group": "C1", "atoms_Å": {"Si#1": "0.000 0.000 0.000", "O#2": "-0.420 -0.170 -1.618", "O#3": "0.847 -1.453 0.274", "O#4": "-1.252 -0.177 1.169"}, "largest_force_left_eV/Å": 0.007}, "electrons_in_r²SCAN": {"net_spin_μB": 0, "least_gap_within_one_spin_at_the_k_point_eV": 5.08, "energies_of_other_net_spins_above_it_unrelaxed_eV": {"2 μB": 4.08}}, "top_of_the_host's_phonon_bands_in_r²SCAN": "955 cm⁻¹, from the force constants of a perfect cell of 190 sites. Those lack the long-range field of the longest longitudinal optical waves, which may lie higher, or in a gap. Without that field a gap among the optical bands can also close, and a mode in it then isn't listed.", "local_modes": "In r²SCAN none was found about Si#1, whose motion is shared among the host's own modes, or only weakly localised.", "light_atoms_in_r²SCAN": [{"atom": "Si#1", "neighbours_Å": {"O#2": 1.68, "O#3": 1.704, "O#4": 1.721}, "principal_axes": [{"axis": "-0.08 -0.05 1.00", "force_constant_eV/Å²": 33.1, "own_wavenumber_cm⁻¹": 567, "quartiles_cm⁻¹": [320, 460, 760]}, {"axis": "-0.25 0.97 0.03", "force_constant_eV/Å²": 29.3, "own_wavenumber_cm⁻¹": 534, "quartiles_cm⁻¹": [310, 470, 690]}, {"axis": "0.96 0.25 0.09", "force_constant_eV/Å²": 21.5, "own_wavenumber_cm⁻¹": 457, "quartiles_cm⁻¹": [250, 360, 550]}]}], "own_wavenumber_of_Si#1_along_its_stiffest_axis": {"by_method_cm⁻¹": {"r²SCAN": 567, "HSE06": 573, "PBEsol": 552, "RPBE": 555}, "methods'_range_as_%_of_their_mean": 3.7}, "bonds_by_method_Å": {"mean from Si#1 to O#2, O#3 and O#4": {"r²SCAN": 1.702, "HSE06": 1.697, "PBEsol": 1.709, "RPBE": 1.708}}, "host_crystal": {"primitive_cell_Å": ["0.0000 2.9100 0.0000", "-1.3533 0.0000 5.4554", "5.9045 -1.4550 -0.0128"], "supercell_matrices": {"100 sites": [[-2, 1, 1], [-3, -1, -1], [0, -2, 0]]}}, "run_times": ["r²SCAN relaxation, force constants and local modes, in VASP, in the small cell (99 atoms): 980 s on 16 vCPUs (AMD EPYC).", "HSE06 relaxation and displacements, in VASP, in the small cell (99 atoms): 775 s on 32 vCPUs (Intel Xeon).", "PBEsol relaxation and displacements, in VASP, in the small cell (99 atoms): 444 s on 16 vCPUs (Intel Xeon).", "RPBE relaxation and displacements, in VASP, in the small cell (99 atoms): 268 s on 16 vCPUs (Intel Xeon).", "r²SCAN single point at another spin, in VASP, in the small cell (99 atoms): 154 s on 16 vCPUs (AMD EPYC)."]}